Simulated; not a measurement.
{"series": "Adsorption of the hydrides of group 15 on hydroxylated monoclinic ZrO₂(-111), with 4.5 bridging OH per nm², beyond DFT", "what_changes": "the element", "about": "These values are gathered from the members' own records, and the series may have further members that aren't given here. A pair of members is compared in the methods that have both. The methods disagree on it if two put it in opposite orders, each by more than any stated margin, and it's otherwise too close to tell if one is within that margin. Signs are counted likewise. A percentage is null where the mean size is within the margin. Agreement between methods doesn't show that they're right.", "quantities": [{"quantity": "adsorption energy, in eV", "methods_and_checks": ["Plane-wave PAW DFT, with one adsorbate in a periodic slab's cell. A learned potential proposed the poses, r²SCAN+rVV10 relaxed the best, and the other functionals took its lowest structure, which they relaxed again on metals and left as it was elsewhere, so another form may be lower in them. Each value is for the lowest structure found in which the adsorbate stays whole, counted from the clean slab and the free adsorbate, and is negative for binding. A member that reacted in every start, or in effect in its lowest structure, is missing. Reactions weren't searched for and no barrier was calculated, so a member with no remark on a lower product may be only metastable too. Members can also differ in their cell, as each one's coverage shows, and unlike surfaces in their slab's thickness and in how fully they're ended. The methods beyond DFT are single points on r²SCAN+rVV10's structures. The RPA takes the whole slab and PBEsol's orbitals, and rSE adds renormalised single excitations. A CCSD(T)-corrected value is RPA+rSE's on the slab, or failing that r²SCAN+rVV10's, plus CCSD(T)'s difference from it on a capped cluster."], "members": [{"member": "NH3", "note": "0.8 per nm²; N bonded to the surface's Zr at 2.40 Å, hydrogen-bonded, with 1 Zr–O bond of the slab opened; in r²SCAN+rVV10 its class is unchecked against measurements; in RPA+rSE its class is unchecked against measurements", "RPA+rSE": -1.19, "RPA": -1.17, "r²SCAN+rVV10": -1.26, "rev-vdW-DF2": -1.18, "RPBE-D3": -1.2, "HSE06-D3": -1.32, "ωB97M-V": -1.26}, {"member": "PH3", "note": "0.8 per nm²; P bonded to the surface's Zr at 2.95 Å; in r²SCAN+rVV10 its class is unchecked against measurements; in RPA+rSE its class is unchecked against measurements", "RPA+rSE": -0.63, "RPA": -0.52, "r²SCAN+rVV10": -0.6, "rev-vdW-DF2": -0.53, "RPBE-D3": -0.51, "HSE06-D3": -0.72, "ωB97M-V": -0.62}], "agreement": {"margin": 0.05, "all methods": {"on_each_member's_sign": {"agree": 2, "disagree": 0}, "on_each_pair's_order": {"agree": 1, "disagree": 0}}, "RPA against RPA+rSE": {"on_each_member's_sign": {"agree": 2, "disagree": 0}, "on_each_pair's_order": {"agree": 1, "disagree": 0}, "mean_difference": 0.065, "mean_absolute_difference_as_percent_of_the_mean_size": 7.1, "mean_absolute_difference_in_changes_between_members_as_percent_of_their_mean_size": 16.1}, "r²SCAN+rVV10 against RPA+rSE": {"on_each_member's_sign": {"agree": 2, "disagree": 0}, "on_each_pair's_order": {"agree": 1, "disagree": 0}, "mean_difference": -0.02, "mean_absolute_difference_as_percent_of_the_mean_size": 5.5, "mean_absolute_difference_in_changes_between_members_as_percent_of_their_mean_size": 17.9}, "rev-vdW-DF2 against RPA+rSE": {"on_each_member's_sign": {"agree": 2, "disagree": 0}, "on_each_pair's_order": {"agree": 1, "disagree": 0}, "mean_difference": 0.055, "mean_absolute_difference_as_percent_of_the_mean_size": 6.0, "mean_absolute_difference_in_changes_between_members_as_percent_of_their_mean_size": 16.1}, "RPBE-D3 against RPA+rSE": {"on_each_member's_sign": {"agree": 2, "disagree": 0}, "on_each_pair's_order": {"agree": 1, "disagree": 0}, "mean_difference": 0.055, "mean_absolute_difference_as_percent_of_the_mean_size": 7.1, "mean_absolute_difference_in_changes_between_members_as_percent_of_their_mean_size": 23.2}, "HSE06-D3 against RPA+rSE": {"on_each_member's_sign": {"agree": 2, "disagree": 0}, "on_each_pair's_order": {"agree": 1, "disagree": 0}, "mean_difference": -0.11, "mean_absolute_difference_as_percent_of_the_mean_size": 12.1, "mean_absolute_difference_in_changes_between_members_as_percent_of_their_mean_size": 7.1}, "ωB97M-V against RPA+rSE": {"on_each_member's_sign": {"agree": 2, "disagree": 0}, "on_each_pair's_order": {"agree": 1, "disagree": 0}, "mean_difference": -0.03, "mean_absolute_difference_as_percent_of_the_mean_size": 4.4, "mean_absolute_difference_in_changes_between_members_as_percent_of_their_mean_size": 14.3}}}]}